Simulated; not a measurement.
{"formula": "K2NaAsO4", "space_group": "P2_1/m", "property": "Bader charges", "method": {"name": "r²SCAN, with Bader's analysis of the density", "program": "our DFT code", "known_error": "In our tests on over 100 crystals, our DFT code's and VASP's mean charges of an element differed by 0.01 e in the median, and by about 0.3 e at most, in perchlorates, where our DFT code's match a calculation with all the electrons."}, "notes": ["A Bader charge is not an oxidation state: in a salt it's usually smaller, and in an alloy it also counts how the atoms share the space.", "Our own script averages the atoms' charges, and gives any maximum of the density on a bond between two like atoms of a non-metal or metalloid to those atoms.", "The remaining notes are on the crystal's structure and ground state.", "The gap in r²SCAN is typically 20 to 30% too narrow, by our tests."], "structure": {"cell": {"a": 5.877, "b": 5.889, "c": 7.556, "beta": 92.73}, "sites": [["K", "2e", 0.107, 0.25, 0.1707], ["K", "2e", 0.6852, 0.25, 0.4816], ["Na", "2e", 0.6135, 0.25, 0.9668], ["As", "2e", 0.188, 0.25, 0.7346], ["O", "2e", 0.2021, 0.25, 0.5119], ["O", "2e", 0.9159, 0.25, 0.7991], ["O", "4f", 0.3237, 0.0185, 0.8225]], "relaxed_in": "r²SCAN", "starting_structure": "a guess, made by putting other elements into another crystal's structure, and relaxing or resizing it with learned potentials"}, "values": {"mean_charges_e": {"K": 0.86, "Na": 0.88, "As": 2.75, "O": -1.34}, "mean_basin_volumes_Å3": {"K": 20.2, "Na": 8.3, "As": 7.9, "O": 18.5}}, "ground_state": {"method": "r²SCAN", "program": "our DFT code", "energy_above_hull_meV_per_atom": 0, "magnetic_order": "none"}, "run_times": {"this_property": ["Our DFT code, r²SCAN single point with Bader charges (16 atoms, 150 k-points): 12 s on 16 vCPUs (Intel Xeon)."]}}